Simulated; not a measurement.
{"formula": "Rb4PdSbCl12", "space_group": "P4/mmm", "property": "band gap", "method": {"name": "HSE06, without phonons or spin–orbit coupling", "program": "dft", "known_error": "In our tests HSE06 and r²SCAN disagreed on which magnets are half-metals, as on Co₂MnSi and Co₂FeSi, and we have no test of one spin's gap against measurement."}, "notes": ["HSE06 exaggerates a metal's splitting of the spins, and can make a half-metal of one that really has no such gap, or no moments.", "The calculation keeps the crystal's symmetry, so it could miss a gap that needs orbitals or charges to order, or atoms to pair.", "The remaining notes are on the crystal's structure and ground state.", "Without a U, r²SCAN+rVV10 can turn an insulating oxide or halide with moments into a metal.", "r²SCAN+rVV10 can give a metal moments that are too large, or that the real one lacks, and can choose the wrong order."], "values": {"band_gap_eV": 0.0, "gap_of_one_spin_eV": 2.5, "sizes_of_the_largest_moments_within_atomic_spheres_μB": {"Sb": 0.19}}, "structure": {"cell": {"a": 7.001, "c": 9.948}, "sites": [["Rb", "4i", 0, 0.5, 0.2405], ["Pd", "1a", 0, 0, 0], ["Sb", "1d", 0.5, 0.5, 0.5], ["Cl", "2g", 0, 0, 0.234], ["Cl", "2h", 0.5, 0.5, 0.2488], ["Cl", "4j", 0.2372, 0.2372, 0], ["Cl", "4k", 0.2488, 0.2488, 0.5]], "relaxed_in": "r²SCAN+rVV10", "starting_structure": "a guess, made by putting other elements into another crystal's structure, and relaxing or resizing it with learned potentials"}, "ground_state": {"method": "r²SCAN+rVV10", "program": "dft", "energy_above_hull_meV_per_atom": 0, "band_gap_eV": 0.0, "band_gap_with_spin_orbit_eV": 0.0, "magnetic_order": "ferromagnetic"}, "notes_on_the_results": {"notes": ["The bands touch, cross or nearly do, so any gap is under 0.05 eV.", "The band edges aren't followed once the gap has closed, so how far the bands overlap or have crossed is unknown.", "It is a half-metal in HSE06: the minority spin has a gap of 2.50 eV, with the Fermi level about 2.4 eV above the gap's lower edge.", "In r²SCAN+rVV10 it isn't a half-metal.", "The remaining notes are on the crystal's structure and ground state.", "The ground state's Fermi level lies about 0.5 eV above a gap of about 1.2 eV, with 1 electron between them for every 18 atoms."]}, "run_times": {"this_property": ["HSE06 single point with band energies (18 atoms, 32 k-points, bands at 2 k-points, spin-polarised): 41 s on 16 vCPUs (AMD EPYC).", "PBEsol+U single point (18 atoms, 4 k-points, spin-polarised): 13 s on 4 vCPUs (Intel Xeon).", "HSE06 single point (18 atoms, 32 k-points, spin-polarised): 96 s on 16 vCPUs (Intel Xeon).", "Together these used 37 vCPU-minutes."]}}